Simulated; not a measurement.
{"series": "Adsorption of the chlorosilanes on bare NiSi(010), in the setting Pnma, whose b is the shortest axis", "what_changes": "the number of Cl", "about": "These values are gathered from the members' own records, and the series may have further members that aren't given here. A pair of members is compared in the methods that have both. The methods disagree on it if two put it in opposite orders, each by more than any stated margin, and it's otherwise too close to tell if one is within that margin. Signs are counted likewise. A percentage is null where the mean size is within the margin. Agreement between methods doesn't show that they're right.", "quantities": [{"quantity": "adsorption energy, in eV", "methods_and_checks": ["Plane-wave PAW DFT, with one adsorbate in a periodic slab's cell. A learned potential proposed the poses, r²SCAN+rVV10 relaxed the best, and the other functionals took its lowest structure, which they relaxed again on metals and left as it was elsewhere, so another form may be lower in them. Each value is for the lowest structure found in which the adsorbate stays whole, counted from the clean slab and the free adsorbate, and is negative for binding. A member that reacted in every start, or in effect in its lowest structure, is missing. Reactions weren't searched for and no barrier was calculated, so a member with no remark on a lower product may be only metastable too. Members can also differ in their cell, as each one's coverage shows, and unlike surfaces in their slab's thickness and in how fully they're ended."], "members": [{"member": "SiH4", "note": "0.9 per nm²; Si bonded to the surface's Ni at 2.32 Å; counted from a metastable form of the clean slab; the search also met a lower product of a reaction, at -1.75 eV in r²SCAN+rVV10; its class is unchecked against measurements", "r²SCAN+rVV10": -0.95, "rev-vdW-DF2": -0.8, "vdW-DF2": 0.09, "RPBE": -0.2}, {"member": "SiH3Cl", "note": "0.9 per nm²; Cl bonded to the surface's Ni at 2.31 Å, with 1 Si–Cl bond much stretched; counted from a metastable form of the clean slab; the search also met a lower product of a reaction, at -1.98 eV in r²SCAN+rVV10; its class is unchecked against measurements; its own record has a doubt", "r²SCAN+rVV10": -1.23, "rev-vdW-DF2": -1.0, "RPBE": -0.13}, {"member": "SiH2Cl2", "note": "0.9 per nm²; Cl bonded to the surface's Ni at 2.30 Å; counted from a metastable form of the clean slab; the search also met a lower product of a reaction, at -1.96 eV in r²SCAN+rVV10; its class is unchecked against measurements; its own record has a doubt", "r²SCAN+rVV10": -1.61, "rev-vdW-DF2": -1.35}, {"member": "SiHCl3", "note": "0.9 per nm²; Cl bonded to the surface's Ni at 2.28 Å; counted from a metastable form of the clean slab; the search also met a lower product of a reaction, at -2.07 eV in r²SCAN+rVV10; its class is unchecked against measurements; its own record has a doubt", "r²SCAN+rVV10": -1.48, "rev-vdW-DF2": -1.24}, {"member": "SiCl4", "note": "0.9 per nm²; Cl bonded to the surface's Ni at 2.33 Å; counted from a metastable form of the clean slab; the search also met a lower product of a reaction, at -2.17 eV in r²SCAN+rVV10; its class is unchecked against measurements; its own record has a doubt", "r²SCAN+rVV10": -1.4, "rev-vdW-DF2": -1.22}], "agreement": {"margin": 0.05, "all methods": {"on_each_member's_sign": {"agree": 4, "disagree": 1}, "on_each_pair's_order": {"agree": 8, "disagree": 1, "too_close_to_tell": 1}}, "rev-vdW-DF2 against r²SCAN+rVV10": {"on_each_member's_sign": {"agree": 5, "disagree": 0}, "on_each_pair's_order": {"agree": 9, "disagree": 0, "too_close_to_tell": 1}, "mean_difference": 0.212, "mean_absolute_difference_as_percent_of_the_mean_size": 15.9, "mean_absolute_difference_in_changes_between_members_as_percent_of_their_mean_size": 17.8}, "RPBE against r²SCAN+rVV10": {"on_each_member's_sign": {"agree": 2, "disagree": 0}, "on_each_pair's_order": {"agree": 0, "disagree": 1}, "mean_difference": 0.925, "mean_absolute_difference_as_percent_of_the_mean_size": 84.9, "mean_absolute_difference_in_changes_between_members_as_percent_of_their_mean_size": 125.0}}}]}